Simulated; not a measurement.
{"formula": "K2Hf(IO3)6", "space_group": "R-3", "property": "Bader charges", "method": {"name": "r²SCAN, with Bader's analysis of the density", "program": "our DFT code", "known_error": "In our tests on over 100 crystals, our DFT code's and VASP's mean charges of an element differed by 0.01 e in the median, and by about 0.3 e at most, in perchlorates, where our DFT code's match a calculation with all the electrons."}, "notes": ["Sites are numbered by element in the order of the structure's list, and are given only where an element's atoms differ by 0.05 e or more.", "A Bader charge is not an oxidation state: in a salt it's usually smaller, and in an alloy it also counts how the atoms share the space.", "Our own script averages the atoms' charges, and gives any maximum of the density on a bond between two like atoms of a non-metal or metalloid to those atoms.", "The values leave out spin–orbit coupling.", "The remaining notes are on the crystal's structure and ground state.", "The gap in r²SCAN is typically 20 to 30% too narrow, by our tests."], "values": {"mean_charges_e": {"K": 0.9, "Hf": 2.78, "I": 2.72, "O": -1.16}, "charges_of_unlike_sites_e": {"O1": -1.14, "O2": -1.23, "O3": -1.12}, "mean_basin_volumes_Å3": {"K": 20.0, "Hf": 9.9, "I": 16.7, "O": 15.7}}, "structure": {"cell": {"a": 11.427, "c": 11.482}, "sites": [["K", "6c", 0, 0, 0.3276], ["Hf", "3a", 0, 0, 0], ["I", "18f", 0.0102, 0.3946, 0.781], ["O", "18f", 0.0498, 0.5767, 0.3559], ["O", "18f", 0.0551, 0.1618, 0.1109], ["O", "18f", 0.0731, 0.551, 0.1169]], "relaxed_in": "r²SCAN", "starting_structure": "a guess, made by putting other elements into another crystal's structure, and relaxing or resizing it with learned potentials"}, "ground_state": {"method": "r²SCAN", "program": "our DFT code", "energy_above_hull_meV_per_atom": 0, "magnetic_order": "none"}, "run_times": {"this_property": ["Our DFT code, r²SCAN single point with Bader charges (27 atoms, 100 k-points): 20 s on 16 vCPUs (Intel Xeon)."]}}